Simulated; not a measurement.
{"material": "I-42d ZnGeP₂(101) on Pmc2₁ AlInN₂(100) [wurtzite (11-20)]", "family": "junctions of semiconductors and insulators", "design": {"substrate": "AlInN2", "film": "ZnGeP2", "fit": 1}, "method": "One abrupt interface between two stoichiometric slabs in vacuum, at 0 K, with the film strained to the substrate. Indices are on the axes of each space group's standard setting. Each crystal was relaxed beforehand in r²SCAN+rVV10 in VASP. The learned potential PET-MAD ranked its faces and endings, and with D3 chose the arrangement, and but for magnetic metals and some other magnets set the film's thinning and inner displacements and each slab's far face, which DFT holds as they are. r²SCAN+rVV10 in our DFT code (PAW, 480 eV, dipole correction) relaxed up to 6 Å on each side of the interface, and the same atoms of each slab alone, for up to three pairs of endings. The values are those of the pair with the highest work of separation less the cost of its two cuts, which is the potential's less what the bare slabs gain in DFT. Band edges are those of the unstrained bulk crystals in HSE06, plus any spin–orbit shift from r²SCAN in VASP, lined up by the atoms' potentials in each slab's middle, and followed to the interface along any field there.", "check_against_measurements": {"summary": "The valence offsets were compared with published measurements on 103 pairs, whatever face was measured, and the conduction offsets on 40, many of them derived from measured gaps. They were 0.91 and 0.93 eV off (root mean square). Half of the valence offsets were within 0.38 eV, but 19 missed by over 1 eV, and the worst by 3.9 eV. Sorted afterwards, those with a face that is said to be made neutral by a partly filled plane, or with a warning of a field, did no better than predicting no change, and those with a gap of over 6 eV were about 1.2 eV off. The work and the dipole are unchecked. About a fifth of the library was added after this comparison: most of its magnets, ordered alloys and semimetals, every crystal of over 24 atoms, and those with Pr, Nd or a noble gas.", "properties": {"valence offset": {"bar": "missed, with a mean error in a change of 0.92 eV, against a bar of 0.35 and 1.76 for predicting no change", "least_change_taken_as_resolved": "0.95 eV"}, "conduction offset": {"bar": "missed, with a mean error in a change of 0.70 eV, against a bar of 0.35 and 1.42 for predicting no change", "least_change_taken_as_resolved": "0.95 eV"}}}, "known_limit": "Our DFT code often warns that a k-mesh, which is shifted off Γ, lacks the crystal's symmetry. For 107 bulk crystals with that warning, the HSE06 gaps were within 0.1 eV of VASP's. Its effect on the slabs is untested.", "warnings": ["Under this face, AlInN₂'s ordered cell has planes with unlike shares of In and Al, where a random alloy's are alike. So its bare levels and the values belong to this ordering and ending, and needn't be the alloy's.", "AlInN₂ is a small ordered cell, which stands for a crystal whose mixed atoms are usually disordered. Its gap and band edges may differ from a random one's by a few tenths of an eV.", "Nothing tests how far the two crystals would react in time, or whether this interface could be grown. Other faces, endings or oxygen contents can give very different values."], "caution": "Some of these results are doubtful; see the notes after them.", "substrate": {"formula": "AlInN2", "space_group": "Pmc2_1", "lattice_lengths_A": [3.288, 5.762, 5.368], "face": "(100)", "cells_in_the_ending": 1, "outer_planes_before_relaxing": "In₂N₂, Al₂N₂ at 1.6 Å", "on_the_relaxed_bare_face": "each element's outermost atom lies at a depth of 0.0 Å for N, 0.0 Å for In and 1.6 Å for Al", "hse06_gap_eV": 2.51, "r2scan_rvv10_gap_without_spin_orbit_coupling_eV": 1.75, "spin_orbit_coupling_included": true, "bare_ionisation_energy_eV": 5.71, "bare_electron_affinity_eV": 3.2}, "film": {"formula": "ZnGeP2", "space_group": "I-42d", "lattice_lengths_A": [5.432, 5.432, 10.681], "face": "(101)", "cells_in_the_ending": 2, "outer_planes_before_relaxing": "Zn, P at 0.6 Å, Zn at 1.2 Å, P₂ at 1.8 Å", "on_the_relaxed_bare_face": "each element's outermost atom lies at a depth of 0.0 Å for P, 0.5 Å for Zn and 2.0 Å for Ge", "note": "The lattice lengths are the unstrained crystal's, and the bare levels the strained film's.", "hse06_gap_eV": 1.87, "r2scan_rvv10_gap_without_spin_orbit_coupling_eV": 1.39, "spin_orbit_coupling_included": true, "bare_ionisation_energy_eV": 5.37, "bare_electron_affinity_eV": 3.5}, "fit": "2 cells of ZnGeP₂(101) on 2 of AlInN₂(100), with [010] along [001], in 61.9 Å² and 176 atoms; the film is strained by −1.2% and −3.8% in the plane and +1.6% along its normal", "values": {"valence_offset_eV": 1.19, "conduction_offset_eV": 0.54, "work_of_separation_J_per_m2": 1.63, "shortest_distance_across_A": 1.69, "interface_dipole_eV": 0.84, "alignment": "staggered (type II), with the lower conduction edge in AlInN₂ and the higher valence edge in ZnGeP₂"}, "standard_errors": {"work_of_separation_J_per_m2": 0.03, "valence_offset_eV": 0.11, "conduction_offset_eV": 0.11, "interface_dipole_eV": 0.25, "shortest_distance_across_A": 0.02}, "definitions": {"valence_offset_eV": "The film's valence edge less the substrate's.", "conduction_offset_eV": "The film's conduction edge less the substrate's.", "work_of_separation_J_per_m2": "The energy to part the interface into two relaxed slabs, with the film still strained.", "shortest_distance_across_A": "The shortest distance between an atom of the substrate and one of the film.", "interface_dipole_eV": "How far joining raises the film's levels against the substrate's, from where a common vacuum level puts them.", "standard_errors": "Rough allowances for tied endings, a field in a slab, charge in r²SCAN's bands or a semimetal's gap on the k-mesh. They aren't statistical, and leave out the method's own error."}, "search": ["the learned potential PET-MAD, with D3's dispersion, relaxed 64 placings of 4 pairs of endings, and has a work of separation of 1.58 J/m² for this one", "AlInN₂ ends, before relaxing and in one cell of its face, in In₂N₂, Al₂N₂ at 1.6 Å", "ZnGeP₂(101) is made neutral by a partly filled outer plane, and ends, before relaxing and in 2 cells of its face, in Zn, P at 0.6 Å, Zn at 1.2 Å, P₂ at 1.8 Å", "AlInN₂'s indices are on its ordered cell's axes, and its (100) is the (11-20) face of its parent wurtzite"], "other_endings": ["in the same DFT with ZnGeP₂ ending in P, Zn₂ at 0.6 Å, P₂ at 1.2 Å, Ge₂ at 1.8 Å, which ranks 0.02 J/m² behind: valence offset +0.97 eV, conduction offset +0.32 eV, dipole +0.35 eV and work of separation 1.57 J/m², with a bare ionisation energy of 5.09 eV for ZnGeP₂ and P–N nearest across (its joined cell's furthest atom, of Zn, moved 1.98 Å; less sure, for a rearranged joined cell)", "in the same DFT with AlInN₂ ending in Al₂N₂, In₂N₂ at 1.6 Å and ZnGeP₂ ending in P, Zn₂ at 0.6 Å, P₂ at 1.2 Å, Ge₂ at 1.8 Å, which ranks 0.37 J/m² behind: valence offset +1.91 eV, conduction offset +1.27 eV, dipole +0.21 eV and work of separation 1.22 J/m², with a bare ionisation energy of 6.79 eV for AlInN₂, a bare ionisation energy of 5.09 eV for ZnGeP₂ and P–N nearest across (its joined cell's furthest atom, of Zn, moved 0.44 Å)", "another pair of endings ties with the first, in this ranking or in the potential's alone, so its values could have come first"], "bonding": "shortest distance across 1.69 Å (P–N, the film's atom first); contacts within 1.17 times their covalent radii and 0.7 Å of both atoms' shortest: P–N 1.6 per nm² at 1.69 Å, Zn–N 3.2 per nm² at 1.96–1.97 Å, P–In 1.6 per nm² at 2.62 Å, Ge–In 1.6 per nm² at 2.68 Å", "structure": {"cell_A": [[5.368, 0.0, 0.0], [0.0, 11.524, 0.0], [0.0, 0.0, 57.6]], "symbols": "Al Al N N In In N N Al Al N N In In N N Al Al N N In In N N Al Al N N In In N N Al Al N N In In N N Al Al N N In In N N Al Al N N In In N N Al Al N N In In N N Al Al N N In In N N Al Al N N In In N N Al Al N N In In N N Al Al N N In In N N Zn P Zn P P Ge Ge P P Ge Ge P P Zn Zn P P Zn Zn P P Ge Ge P P Ge Ge P P Zn Zn P P Zn Zn P P Ge Ge P P Ge Ge P P Zn Zn P P Zn Zn P P Ge Ge P P Ge Ge P P Zn Zn P P Zn Zn P P Ge Ge P P Ge Ge P P Zn P Zn", "substrate_atoms": 96, "positions_from_the_learned_potential_A": [[2.76, 3.59, 7.09], [0.07, 2.18, 7.08], [4.51, 3.67, 6.77], [1.82, 2.1, 6.77], [5.34, 4.79, 8.36], [2.66, 0.98, 8.36], [2.15, 4.67, 8.48], [4.83, 1.09, 8.48], [2.7, 3.79, 10.11], [0.02, 1.97, 10.11], [4.59, 3.68, 10.06], [1.9, 2.08, 10.07], [0.0, 4.75, 11.73], [2.69, 1.01, 11.73], [2.19, 4.67, 11.73], [4.87, 1.09, 11.73], [2.7, 3.81, 13.37], [0.01, 1.96, 13.37], [4.57, 3.65, 13.37], [1.89, 2.11, 13.37], [0.0, 4.75, 15.01], [2.69, 1.01, 15.01], [2.19, 4.67, 15.01], [4.87, 1.09, 15.01], [2.7, 3.81, 16.66], [0.01, 1.96, 16.66], [4.57, 3.65, 16.66], [1.89, 2.11, 16.66], [0.0, 4.75, 18.3], [2.69, 1.01, 18.3], [2.19, 4.67, 18.3], [4.87, 1.09, 18.3], [2.7, 3.81, 19.95], [0.01, 1.96, 19.95], [4.57, 3.65, 19.95], [1.89, 2.11, 19.95], [5.36, 4.77, 21.58], [2.68, 0.99, 21.59], [2.16, 4.69, 21.57], [4.86, 1.08, 21.55], [2.68, 3.78, 23.12], [0.03, 1.93, 23.15], [4.57, 3.63, 23.19], [1.9, 2.11, 23.26], [4.68, 4.7, 25.0], [2.76, 0.93, 24.89], [2.45, 4.75, 24.83], [4.88, 1.01, 24.69], [2.76, 9.35, 7.09], [0.07, 7.94, 7.08], [4.51, 9.43, 6.77], [1.82, 7.86, 6.77], [5.34, 10.55, 8.36], [2.66, 6.74, 8.36], [2.15, 10.43, 8.48], [4.83, 6.86, 8.48], [2.7, 9.56, 10.11], [0.02, 7.73, 10.11], [4.59, 9.44, 10.06], [1.9, 7.85, 10.07], [0.0, 10.51, 11.73], [2.69, 6.78, 11.73], [2.19, 10.43, 11.73], [4.87, 6.86, 11.73], [2.7, 9.57, 13.37], [0.01, 7.72, 13.37], [4.57, 9.41, 13.37], [1.89, 7.87, 13.37], [0.0, 10.51, 15.01], [2.69, 6.78, 15.01], [2.19, 10.43, 15.01], [4.87, 6.86, 15.01], [2.7, 9.57, 16.66], [0.01, 7.72, 16.66], [4.57, 9.41, 16.66], [1.89, 7.87, 16.66], [0.0, 10.51, 18.3], [2.69, 6.78, 18.3], [2.19, 10.43, 18.3], [4.87, 6.86, 18.3], [2.7, 9.57, 19.95], [0.01, 7.72, 19.95], [4.57, 9.41, 19.95], [1.89, 7.87, 19.95], [5.35, 10.5, 21.61], [2.66, 6.79, 21.62], [2.16, 10.43, 21.54], [4.84, 6.86, 21.59], [2.64, 9.62, 23.21], [5.3, 7.72, 23.23], [4.52, 9.41, 23.26], [1.81, 7.89, 23.27], [5.36, 10.45, 24.94], [2.55, 7.08, 25.06], [2.08, 10.51, 24.71], [4.7, 6.86, 24.83], [2.79, 0.77, 50.36], [4.42, 10.89, 50.83], [3.11, 9.34, 49.67], [4.23, 7.32, 49.47], [1.23, 1.99, 49.35], [2.97, 5.82, 48.33], [0.01, 0.06, 48.83], [1.39, 9.82, 48.17], [4.11, 3.91, 48.33], [0.04, 8.05, 47.59], [2.68, 2.3, 47.53], [1.33, 6.29, 46.86], [4.06, 0.54, 46.95], [5.32, 4.47, 46.35], [2.7, 10.31, 46.3], [4.1, 8.55, 45.71], [1.39, 2.78, 45.67], [2.72, 6.82, 45.04], [5.36, 1.03, 45.09], [4.06, 5.04, 44.44], [1.38, 10.8, 44.44], [2.69, 3.3, 43.85], [0.01, 9.07, 43.85], [1.36, 7.33, 43.23], [4.04, 1.57, 43.23], [0.01, 5.59, 42.61], [2.69, 11.35, 42.61], [1.38, 3.86, 42.03], [4.06, 9.62, 42.03], [5.36, 2.12, 41.38], [2.67, 7.88, 41.38], [4.08, 6.14, 40.77], [1.4, 0.38, 40.77], [2.68, 4.41, 40.16], [5.36, 10.17, 40.16], [4.06, 2.67, 39.52], [1.38, 8.43, 39.52], [2.69, 0.94, 38.93], [0.01, 6.7, 38.93], [1.36, 4.96, 38.31], [4.04, 10.72, 38.31], [0.01, 3.22, 37.69], [2.69, 8.98, 37.69], [1.38, 1.49, 37.1], [4.06, 7.25, 37.1], [5.36, 11.27, 36.46], [2.67, 5.51, 36.46], [4.08, 3.78, 35.85], [1.4, 9.54, 35.85], [2.68, 2.04, 35.24], [5.36, 7.8, 35.24], [4.06, 0.3, 34.6], [1.38, 6.06, 34.6], [2.69, 10.09, 34.01], [0.01, 4.33, 34.01], [1.36, 2.59, 33.39], [4.04, 8.35, 33.39], [0.01, 0.85, 32.77], [2.69, 6.62, 32.77], [1.38, 10.64, 32.18], [4.06, 4.88, 32.18], [5.35, 8.92, 31.52], [2.72, 3.11, 31.59], [4.03, 1.31, 30.99], [1.38, 7.15, 30.94], [2.65, 11.13, 30.17], [5.36, 5.4, 30.32], [4.14, 9.41, 29.58], [1.31, 3.6, 29.82], [2.75, 7.65, 29.14], [5.37, 1.79, 29.2], [1.38, 0.23, 28.22], [4.04, 5.89, 28.44], [5.33, 10.0, 27.6], [2.66, 4.08, 28.05], [1.61, 8.24, 27.26], [3.9, 2.25, 27.5], [5.21, 6.93, 26.71], [1.51, 4.04, 26.03], [0.41, 1.95, 26.14]], "relaxed_positions_A": [[2.76, 3.59, 7.09], [0.07, 2.18, 7.08], [4.51, 3.67, 6.77], [1.82, 2.1, 6.77], [5.34, 4.79, 8.36], [2.66, 0.98, 8.36], [2.15, 4.67, 8.48], [4.83, 1.09, 8.48], [2.7, 3.79, 10.11], [0.02, 1.97, 10.11], [4.59, 3.68, 10.06], [1.9, 2.08, 10.07], [0.0, 4.75, 11.73], [2.69, 1.01, 11.73], [2.19, 4.67, 11.73], [4.87, 1.09, 11.73], [2.7, 3.81, 13.37], [0.01, 1.96, 13.37], [4.57, 3.65, 13.37], [1.89, 2.11, 13.37], [0.0, 4.75, 15.01], [2.69, 1.01, 15.01], [2.19, 4.67, 15.01], [4.87, 1.09, 15.01], [2.7, 3.81, 16.66], [0.01, 1.96, 16.66], [4.57, 3.65, 16.66], [1.89, 2.11, 16.66], [0.0, 4.75, 18.3], [2.69, 1.01, 18.3], [2.19, 4.67, 18.3], [4.87, 1.09, 18.3], [2.7, 3.81, 19.95], [0.01, 1.96, 19.95], [4.57, 3.65, 19.95], [1.89, 2.11, 19.95], [5.36, 4.77, 21.59], [2.68, 1.0, 21.61], [2.17, 4.7, 21.56], [4.86, 1.08, 21.55], [2.68, 3.78, 23.13], [0.03, 1.93, 23.17], [4.56, 3.62, 23.2], [1.9, 2.11, 23.28], [4.65, 4.7, 25.02], [2.76, 0.94, 24.95], [2.44, 4.77, 24.83], [4.87, 1.0, 24.69], [2.76, 9.35, 7.09], [0.07, 7.94, 7.08], [4.51, 9.43, 6.77], [1.82, 7.86, 6.77], [5.34, 10.55, 8.36], [2.66, 6.74, 8.36], [2.15, 10.43, 8.48], [4.83, 6.86, 8.48], [2.7, 9.56, 10.11], [0.02, 7.73, 10.11], [4.59, 9.44, 10.06], [1.9, 7.85, 10.07], [0.0, 10.51, 11.73], [2.69, 6.78, 11.73], [2.19, 10.43, 11.73], [4.87, 6.86, 11.73], [2.7, 9.57, 13.37], [0.01, 7.72, 13.37], [4.57, 9.41, 13.37], [1.89, 7.87, 13.37], [0.0, 10.51, 15.01], [2.69, 6.78, 15.01], [2.19, 10.43, 15.01], [4.87, 6.86, 15.01], [2.7, 9.57, 16.66], [0.01, 7.72, 16.66], [4.57, 9.41, 16.66], [1.89, 7.87, 16.66], [0.0, 10.51, 18.3], [2.69, 6.78, 18.3], [2.19, 10.43, 18.3], [4.87, 6.86, 18.3], [2.7, 9.57, 19.95], [0.01, 7.72, 19.95], [4.57, 9.41, 19.95], [1.89, 7.87, 19.95], [5.36, 10.5, 21.62], [2.66, 6.81, 21.63], [2.16, 10.44, 21.54], [4.84, 6.86, 21.59], [2.64, 9.63, 23.21], [5.31, 7.72, 23.24], [4.52, 9.41, 23.27], [1.82, 7.9, 23.28], [5.35, 10.45, 24.95], [2.58, 7.14, 25.08], [2.08, 10.53, 24.71], [4.7, 6.85, 24.83], [2.77, 0.75, 50.37], [4.4, 10.87, 50.84], [3.1, 9.33, 49.68], [4.21, 7.3, 49.48], [1.21, 1.97, 49.36], [2.95, 5.8, 48.34], [-0.01, 0.04, 48.83], [1.37, 9.8, 48.18], [4.09, 3.9, 48.34], [0.03, 8.04, 47.59], [2.66, 2.28, 47.54], [1.31, 6.27, 46.87], [4.04, 0.53, 46.96], [5.31, 4.46, 46.36], [2.68, 10.29, 46.31], [4.08, 8.54, 45.72], [1.37, 2.77, 45.68], [2.7, 6.8, 45.05], [5.35, 1.01, 45.1], [4.04, 5.02, 44.45], [1.36, 10.78, 44.45], [2.67, 3.29, 43.86], [-0.01, 9.05, 43.86], [1.34, 7.31, 43.24], [4.03, 1.55, 43.24], [-0.01, 5.58, 42.62], [2.68, 11.34, 42.62], [1.36, 3.84, 42.03], [4.04, 9.6, 42.03], [5.34, 2.1, 41.39], [2.66, 7.86, 41.39], [4.07, 6.13, 40.78], [1.38, 0.37, 40.78], [2.66, 4.39, 40.17], [5.35, 10.16, 40.17], [4.04, 2.65, 39.52], [1.36, 8.42, 39.52], [2.67, 0.92, 38.94], [-0.01, 6.68, 38.94], [1.34, 4.94, 38.32], [4.03, 10.71, 38.32], [-0.01, 3.21, 37.7], [2.68, 8.97, 37.7], [1.36, 1.47, 37.11], [4.04, 7.24, 37.11], [5.34, 11.26, 36.47], [2.66, 5.5, 36.47], [4.07, 3.76, 35.86], [1.38, 9.52, 35.86], [2.66, 2.03, 35.25], [5.35, 7.79, 35.25], [4.04, 0.29, 34.6], [1.36, 6.05, 34.6], [2.67, 10.08, 34.02], [-0.01, 4.31, 34.02], [1.34, 2.58, 33.4], [4.03, 8.34, 33.4], [-0.01, 0.84, 32.78], [2.68, 6.6, 32.78], [1.36, 10.63, 32.19], [4.04, 4.87, 32.19], [5.33, 8.91, 31.53], [2.7, 3.09, 31.6], [4.01, 1.29, 30.99], [1.37, 7.15, 30.95], [2.61, 11.12, 30.16], [5.37, 5.38, 30.35], [4.13, 9.42, 29.57], [1.29, 3.57, 29.82], [2.74, 7.65, 29.16], [5.32, 1.79, 29.19], [1.33, 0.23, 28.2], [4.03, 5.87, 28.47], [5.3, 9.97, 27.59], [2.61, 4.09, 28.05], [1.59, 8.21, 27.26], [3.86, 2.27, 27.47], [5.21, 6.86, 26.73], [1.47, 4.06, 26.02], [0.41, 1.92, 26.17]], "largest_force_eV_per_A": 0.026}, "notes_on_the_results": {"warnings": ["ZnGeP₂'s bare levels, and so the dipole, are those of its partly filled plane, and may be far from a real surface's. So may the line-up, where the crystals hardly bond.", "The joined cell has rearranged, moving an atom of Zn in ZnGeP₂ by 1.4 Å, and another search could end elsewhere."]}, "run_times": ["structure search with the learned potential PET-MAD and D3 (176 atoms): 569 s on 16 vCPUs (AMD EPYC).", "r²SCAN+rVV10 potentials and edges of a bulk crystal in our DFT code, 2 runs (8 atoms): 5 s each on 16 vCPUs (AMD EPYC).", "HSE06 band edges of a bulk crystal in our DFT code, 2 runs (8 atoms): 9 to 21 s each on 16 vCPUs (AMD EPYC).", "r²SCAN+rVV10 relaxation of a slab in our DFT code, 7 runs (80 to 176 atoms): 93 to 627 s each on 16 vCPUs (AMD EPYC, Intel Xeon).", "r²SCAN+rVV10 single point of a slab in our DFT code, 7 runs (80 to 176 atoms): 38 to 369 s each on 16 vCPUs (AMD EPYC, Intel Xeon)."]}